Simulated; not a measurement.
{"formula": "La3Rh7P2", "space_group": "Cmmm", "property": "Bader charges", "method": {"name": "r²SCAN, with Bader's analysis of the density", "program": "our DFT code", "known_error": "In our tests on over 100 crystals, our DFT code's and VASP's mean charges of an element differed by 0.01 e in the median, and by about 0.3 e at most, in perchlorates, where our DFT code's match a calculation with all the electrons."}, "notes": ["Sites are numbered by element in the order of the structure's list, and are given only where an element's atoms differ by 0.05 e or more.", "A Bader charge is not an oxidation state: in a salt it's usually smaller, and in an alloy it also counts how the atoms share the space.", "Our own script averages the atoms' charges, and gives any maximum of the density on a bond between two like atoms of a non-metal or metalloid to those atoms.", "Electrons between the atoms, as in an electride, count as an atom's unless the density has a maximum there."], "structure": {"cell": {"a": 4.082, "b": 25.729, "c": 4.121}, "sites": [["La", "2a", 0, 0, 0], ["La", "4i", 0, 0.1799, 0], ["Rh", "2c", 0.5, 0, 0.5], ["Rh", "4i", 0, 0.414, 0], ["Rh", "4j", 0, 0.0855, 0.5], ["Rh", "4j", 0, 0.2825, 0.5], ["P", "4j", 0, 0.3723, 0.5]], "relaxed_in": "r²SCAN", "starting_structure": "a guess, made by putting other elements into another crystal's structure, and relaxing or resizing it with learned potentials"}, "values": {"mean_charges_e": {"La": 1.51, "Rh": -0.58, "P": -0.23}, "charges_of_unlike_sites_e": {"La1": 1.37, "La2": 1.59, "Rh1": -0.58, "Rh2": -0.44, "Rh3": -0.44, "Rh4": -0.87}, "mean_basin_volumes_Å3": {"La": 19.2, "Rh": 18.8, "P": 13.8}}, "ground_state": {"method": "r²SCAN", "program": "our DFT code", "energy_above_hull_meV_per_atom": 0, "magnetic_order": "none"}, "run_times": {"this_property": ["Our DFT code, r²SCAN single point with Bader charges (12 atoms, 432 k-points): 18 s on 16 vCPUs (AMD EPYC)."]}}